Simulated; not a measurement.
{"reaction": "HfH3F + AlH3 → HfH4 + AlH2F", "what": "Exchange of ligands in the gas: F on Hf changes places with H on the Al of AlH3.", "about": "One reaction of two uncharged molecules in the gas. The first is a precursor for atomic layer or chemical vapour deposition, a fragment of one or the product of its earlier exchanges, and the other a co-reactant, etchant, by-product or radical that it may meet. Such reactions run where doses overlap, and are only analogues of those on a surface. The reaction was listed by rule, so the same pair may react faster in another way, and its molecules may never have been made. Each is taken as a monomer, though some, such as BH3 and many of Al's, dimerise. Formulas show which atoms are joined, and no multiple bonds.", "method": {"program": "PySCF 2.15.1, in Gaussian basis sets with density fitting. Elements beyond Kr have scalar-relativistic core potentials, and lighter ones no relativity.", "search": "The learned potential OrbMol-v2 searched each molecule's shapes, conformers and spins. It sought the path from random guesses with the bonds half made, and by drawing the free molecules together, and followed each saddle down on both sides. Isomers of one complex are taken to interconvert freely.", "structures": "The lowest few forms of each molecule and the lowest path's saddles were relaxed in ωB97X-D3(BJ), in def2-TZVP with def2-SVP on C and H. So were that path's intermediates, and the reactants' complex and the deepest one where the potential binds them by over 34 kJ/mol, in one whole spin. That functional also gave the harmonic vibrations (by finite differences), the dipoles, the Mayer bond orders and the Hirshfeld charges, whose free atoms are spherical, spin-restricted Hartree–Fock ones.", "energies": "Single points on those structures in def2-TZVPD, with no counterpoise correction. ωB97M-V is the main method, and each molecule has the spin that is lowest in it. Open shells are unrestricted, and so is a singlet saddle, pair's complex or molecule with a partly filled d shell, where ωB97X-D3(BJ) finds that lower. Those states were tested for stability only in that functional, from which the others start. The d⁰ molecules of Cr, Ru and Os were tested too, unless a doubt says otherwise, but are taken as open shells only where all four functionals prefer that by 8 kJ/mol or more, since exact exchange favours it. Other singlet molecules are restricted and untested. r²SCAN has no exact exchange, and usually puts barriers too low. Spin–orbit coupling is left out, but for the levels of free O, OH and halogen atoms, which are from separate first-order PBE0 runs in our DFT code.", "CCSD(T)": "On restricted Hartree–Fock orbitals with a frozen core, in def2-TZVPP, plus MP2's change on going to def2-QZVPP. It isn't extrapolated to a complete basis. Transition metals' outer s and p shells, and the d shells of Ga to Br and In to I, are correlated in these valence bases with no counterpoise correction, which overbinds their saddles and complexes (by up to 26 kJ/mol, or 39%, in a few tests in MP2).", "thermal_terms": "Ideal gases at 1 bar, of rigid rotors with unscaled harmonic vibrations, each in one conformer. The entropy of modes under about 100 cm⁻¹ is damped by Grimme's formula. All the methods share these terms.", "rates": "Transition-state theory from the free reactants over each saddle, with Eckart's tunnelling. That is in series with their meeting, as hard spheres 5 Å across, and with the products' parting, by detailed balance with such a meeting (or for a single product, with its falling apart at kT/h). They're forward rates, in the limit of high pressure, with any complex in a steady state. An error of 10 kJ/mol changes one eightfold at 300 °C. The shared entropies' error can be tenfold too, and isn't in the spread."}, "known_errors": ["Against measurements on small molecules, ωB97M-V missed three of our five marks. Its reaction enthalpies are off by 7 kJ/mol on average (8%) in 27 cases with no transition metal, which passed, and by 20 (24%) in 14 with one, which missed. Its 16 rates of abstraction are off threefold on average, which passed. Its 12 other rates are off twentyfold, and their changes between like cases by 106%, which missed. The worst are its only two of transition metals: Ti(NMe2)4 with NH3 is ten million times too slow, for no known reason, and Fe(CO)4 with H2, which changes spin, 20,000 times too fast. Its 20 activation energies are off by 7 kJ/mol (42%), which missed. In that order CCSD(T), which lacks that Ti case, is off by 6%, 16%, elevenfold, eightfold and 21%. Four more cases have no calculated rate. Nearly all the rates are of silanes and germanes, and none is of Mo, W, Ru, Rh or Ir, nor of an exchange between centres, a silylation, an addition to an oxo or a transfer of O.", "In 47 random cases with a rate, most of them small, a separate search from other random starts gave one over ten times higher in 1 (2%), by 300,000 times, and over ten times lower in 2.", "DFT refines only the potential's lowest saddle for a stage, unless that fails. "], "molecules": {"HfH3F": {"spin": "singlet", "reacting_bonds": ["Hf–F 1.89 Å, order 1.04"], "charges_e": ["Hf +0.81"], "dipole_D": 0.53, "symmetry_number": 3}, "AlH3": {"spin": "singlet", "reacting_bonds": ["Al–H 1.59 Å, order 0.95"], "charges_e": ["Al +0.49"], "dipole_D": 0.0, "symmetry_number": 6}, "HfH4": {"spin": "singlet", "reacting_bonds": ["Hf–H 1.85 Å, order 0.96"], "charges_e": ["Hf +0.76"], "dipole_D": 0.01, "symmetry_number": 12}, "AlH2F": {"spin": "singlet", "reacting_bonds": ["Al–F 1.66 Å, order 1.08"], "charges_e": ["Al +0.61"], "dipole_D": 1.37, "symmetry_number": 2}}, "reaction_enthalpy_at_298_K_kJ_mol": {"ωB97M-V": 65.0, "PW6B95-D3(BJ)": 65.6, "PBE0-D3(BJ)": 67.8, "r²SCAN-D4": 69.8, "CCSD(T)": 65.7, "range": "4.8 kJ/mol, 7% of their mean size", "signs": "agree"}, "of_which_zero_point_kJ_mol": -0.1, "reaction_entropy_at_298_K_J_mol_K": -0.6, "ωB97M-V_reaction_free_energy_at_1_bar_kJ_mol": {"100 °C": 65.3, "200 °C": 65.4, "300 °C": 65.5, "400 °C": 65.6}, "paths": [{"whole_spin": "singlet", "tries": 64, "path": "The lowest found. A lower one may exist.", "stages": [{"no_barrier": "On the potential the free reactants can fall together into the products' complex with no barrier. ωB97X-D3(BJ) single points at 22 places on that approach, from +0 to -118 kJ/mol over those molecules in their lowest spins, show none over 4 kJ/mol, though one between two of them wouldn't show, and that functional and basis tend to bind more than ωB97M-V does."}], "lowest_complexes_found": [{"what": "the reactants' complex", "enthalpy_over_the_free_reactants_at_298_K_kJ_mol": {"ωB97M-V": -164.5, "PW6B95-D3(BJ)": -181.5, "PBE0-D3(BJ)": -181.1, "r²SCAN-D4": -182.3, "range": "17.8 kJ/mol, 10% of their mean size", "signs": "agree"}, "entropy_at_298_K_J_mol_K": -144.0, "parting": ["Hf–F 1.90 Å, order 1.03", "Al–H 1.67 Å, order 0.60"], "forming": ["Hf–H 2.10 Å, order 0.35", "Al–F 4.01 Å, order 0.00"], "other_bonds_between_the_two": ["Hf–Al 2.65 Å, order 0.52", "Hf–H 2.13 Å, order 0.33", "H–Al 1.66 Å, order 0.62"], "charge_on_the_first_reactants_atoms_e": -0.1}]}], "rates": {"no_saddle": "The methods enter only by the reaction's free energy, so their agreement says nothing of the rate's error.", "°C": [100, 200, 300, 400], "log10_rate_constant_cm3_per_molecule_and_s": {"ωB97M-V": [-18.6, -16.6, -15.3, -14.4], "PW6B95-D3(BJ)": [-18.7, -16.7, -15.4, -14.4], "PBE0-D3(BJ)": [-19.0, -16.9, -15.6, -14.6], "r²SCAN-D4": [-19.3, -17.1, -15.8, -14.8], "CCSD(T)": [-18.7, -16.7, -15.4, -14.5], "range": [0.7, 0.5, 0.5, 0.4]}, "ωB97M-V_log10_chance_per_collision": [-9.2, -7.3, -6.0, -5.2], "ωB97M-V_limited_at_300_°C_by": "the products' parting, so this is only a ceiling, and the need to line up can make the real rate far lower"}, "doubts": ["Some of these results are doubtful; see the notes after them."], "notes_on_the_results": {"doubts": ["At 100 °C and 1 bar a complex's free energy in ωB97M-V is 111 kJ/mol under both the free reactants' and the products'. So once collisions have cooled it the pair can be held there, and the products may come far more slowly than this rate, which counts only free reactants."]}, "run_times": ["search over shapes, conformers and spins, with the learned potential OrbMol-v2, 4 runs (4 to 5 atoms): 10 to 16 s each on 4 vCPUs (AMD EPYC, Intel Xeon).", "ωB97X-D3(BJ) relaxations and vibrations, and single points in four functionals, in PySCF, 4 runs (4 to 5 atoms): 15 to 121 s each on 4 vCPUs (AMD EPYC, Intel Xeon).", "search for a reaction's path, with the learned potential OrbMol-v2 (9 atoms): 108 s on 16 vCPUs (AMD EPYC).", "ωB97X-D3(BJ) single points along a path, in PySCF (9 atoms): 208 s on 4 vCPUs (Intel Xeon).", "ωB97X-D3(BJ) relaxation of a complex, its vibrations, and single points in four functionals, in PySCF (9 atoms): 379 s on 4 vCPUs (Intel Xeon).", "CCSD(T) in a triple-zeta basis, and MP2 in that and a quadruple-zeta one, in PySCF, 4 runs (4 to 5 atoms): 7 to 110 s each on 4 vCPUs (AMD EPYC, Intel Xeon)."]}